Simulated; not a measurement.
{"formula": "La3Te4O10Cl5", "space_group": "P-1", "property": "Bader charges", "method": {"name": "r²SCAN, with Bader's analysis of the density", "program": "our DFT code", "known_error": "In our tests on over 100 crystals, our DFT code's and VASP's mean charges of an element differed by 0.01 e in the median, and by about 0.3 e at most, in perchlorates, where our DFT code's match a calculation with all the electrons."}, "notes": ["Sites are numbered by element in the order of the structure's list, and are given only where an element's atoms differ by 0.05 e or more.", "A Bader charge is not an oxidation state: in a salt it's usually smaller, and in an alloy it also counts how the atoms share the space.", "Our own script averages the atoms' charges, and gives any maximum of the density on a bond between two like atoms of a non-metal or metalloid to those atoms.", "The values leave out spin–orbit coupling.", "The remaining notes are on the crystal's structure and ground state.", "The gap in r²SCAN is typically 20 to 30% too narrow, by our tests."], "structure": {"cell": {"a": 4.116, "b": 8.086, "c": 13.504, "alpha": 84.1, "beta": 89.15, "gamma": 75.78}, "sites": [["La", "1a", 0, 0, 0], ["La", "2i", 0.2263, 0.5464, 0.8133], ["Te", "2i", 0.1736, 0.6713, 0.5095], ["Te", "2i", 0.4232, 0.0672, 0.2222], ["Cl", "1f", 0.5, 0, 0.5], ["Cl", "2i", 0.1673, 0.6844, 0.2733], ["Cl", "2i", 0.1817, 0.6394, 0.0336], ["O", "2i", 0.0544, 0.8858, 0.8153], ["O", "2i", 0.1684, 0.6591, 0.6449], ["O", "2i", 0.2903, 0.4179, 0.4971], ["O", "2i", 0.3492, 0.3069, 0.1854], ["O", "2i", 0.4889, 0.0249, 0.9003]], "relaxed_in": "r²SCAN", "starting_structure": "a guess, made by putting other elements into another crystal's structure, and relaxing or resizing it with learned potentials"}, "values": {"mean_charges_e": {"La": 2.22, "Te": 2.4, "Cl": -0.75, "O": -1.25}, "charges_of_unlike_sites_e": {"O1": -1.28, "O2": -1.22, "O3": -1.21, "O4": -1.26, "O5": -1.28}, "mean_basin_volumes_Å3": {"La": 19.0, "Te": 19.2, "Cl": 30.4, "O": 14.7}}, "ground_state": {"method": "r²SCAN", "program": "our DFT code", "energy_above_hull_meV_per_atom": 0, "magnetic_order": "none"}, "run_times": {"this_property": ["Our DFT code, r²SCAN single point with Bader charges (22 atoms, 108 k-points): 37 s on 16 vCPUs (Intel Xeon)."]}}